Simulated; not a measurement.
{"subject": "Segregation of Ca in place of Al, at charge -1, to the (01-12) twin boundary of Al2O3 (corundum)", "series": ["Guests in place of Al at the (01-12) twin boundary of Al2O3 (corundum), in which the guest or its charge changes", "Ca in place of Al, at charge -1, at the grain boundaries of Al2O3 (corundum), in which the boundary changes"], "method": "Plane-wave PAW r²SCAN, at a cutoff of 540 eV, with no spin–orbit coupling, zero-point energy or entropy. The periodic cell has 400 sites and one guest for every 0.98 nm² of the boundary, 10.3 Å from its images. Its size is fixed, and its second boundary is 17.4 Å away. The learned potential PET-MAD proposed forms at the boundary from 26 starts, and another from 20 more. r²SCAN relaxed 4 of those forms, mostly the likeliest to be lowest, and then 3 distortions of its lowest. The perfect crystal, in a cell of 270 sites, was searched likewise. Throughout, the perfect crystal included, the guest replaces one Al atom. It may prefer another sort of site, which isn't compared here. A guest beside a vacancy wasn't tried, and a large one may lie lower there. Relaxations ran to 0.015 eV/Å, looser than the program's default, on 2 k-points with a Gaussian smearing of 0.01 eV. Each energy is a single point, with a search for lower electronic states, extrapolated to no smearing. The other cells' meshes are about as dense. The other methods are such single points on r²SCAN's lowest structures, scaled to their own volume of Al2O3: HSE06 (510 eV, lengths × 0.9986), DD-PBE0 (510 eV, lengths × 0.9956) and PBEsol (510 eV, lengths × 1.0026). DD-PBE0 is the dielectric-dependent hybrid, with 32.2% of exact exchange, from r²SCAN's ε∞ of the crystal. The hybrids' search is the program's lighter one, without its test of stability. The cell's charge is fixed, on a uniform background. No energy or level is corrected for its images, whose effect only partly cancels between sites, and the boundary has no space charge of its own. Levels are one-electron energies, averaged over the k-points and counted from the perfect crystal's valence edge in the same method. Up to four near the gap are listed, if they lie in it or have a fifth of their weight near the guest. Neighbours are an element's atoms up to 1.25 times as far as its nearest. A segregation energy is a form's energy less that of the guest's lowest form in the perfect crystal, so a negative one means that the boundary binds it. For that, the perfect crystal's form was copied to places in the middle of a grain of the same cell and relaxed there, and their mean is the zero. The other methods take one copy, and are corrected by how far that lies from the mean in r²SCAN. Whether the guest would dissolve or precipitate isn't tested.", "known_errors": "In our tests on 5 cases in oxides, twice the area moved the lowest segregation energy by 0.07 eV on average (12% of the mean size, and at most 0.29 eV). Harder searches on other potentials found a form over 0.05 eV lower, in the bulk or at the boundary, in none of 12 random cases.", "lab_check": "Our segregation energies in oxides have no lab check, as we found no usable measurement.", "clean_boundary": {"method": "r²SCAN", "crystal": "corundum", "disorientation_deg": 86.01, "energy_J_m2": 0.719, "excess_volume_A": -0.01, "work_of_separation_J_m2": 3.14, "roomiest_hole_radius_A": 1.93, "roomiest_hole_radius_in_the_bulk_A": 1.93, "repeat_in_coincidence_cells": 1, "found_by": "A search of 1,008 trials on interatomic potentials, ranked by the learned PET-MAD, varied the grains' slide, the boundary's number of atoms and its repeat, at the crystal's composition. r²SCAN relaxed the lowest candidates, and this is the lowest of those that ended soundly, or the simplest that ties with it."}, "gap_of_the_perfect_crystal_eV": {"r²SCAN": 7.15, "HSE06": 8.17, "DD-PBE0": 9.82, "PBEsol": 6.04}, "in_the_perfect_crystal": [{"form": "in place of Al", "r²SCAN": {"site_without_the_guest": {"neighbours": "6 O at a mean 1.92 Å", "Voronoi_volume_A3": 7.2}, "guest_to_neighbours_A": {"O": [2.07, 2.07, 2.07, 2.29, 2.29, 2.29], "Al": [2.85, 2.87, 2.87, 2.87, 3.15, 3.15, 3.15, 3.38, 3.38, 3.38]}, "guest_Voronoi_volume_A3": 10.5, "largest_move_of_the_host_A": 0.33, "guest_Bader_charge_e": 1.51, "levels": [{"eV": 0.07, "filling": 1.0, "share_on_the_guest": 0.01, "share_within_3.2_A": 0.42}, {"eV": 0.11, "filling": 1.0, "share_on_the_guest": 0.01, "share_within_3.2_A": 0.54}, {"eV": 0.33, "filling": 1.0, "share_on_the_guest": 0.02, "share_within_3.2_A": 0.61}, {"eV": 0.36, "filling": 1.0, "share_on_the_guest": 0.02, "share_within_3.2_A": 0.6}]}}], "in_a_grains_middle": [{"form": "in place of Al", "r²SCAN": {"site_without_the_guest": {"neighbours": "6 O at a mean 1.91 Å", "Voronoi_volume_A3": 7.1}, "guest_to_neighbours_A": {"O": [2.07, 2.07, 2.08, 2.28, 2.29, 2.3], "Al": [2.85, 2.87, 2.88, 2.88, 3.14, 3.15, 3.15, 3.37, 3.37, 3.39, 3.56]}, "guest_Voronoi_volume_A3": 10.5, "largest_move_of_the_host_A": 0.34, "guest_Bader_charge_e": 1.51, "levels": [{"eV": 0.44, "filling": 1.0, "share_on_the_guest": 0.01, "share_within_3.2_A": 0.53}, {"eV": 0.62, "filling": 1.0, "share_on_the_guest": 0.02, "share_within_3.2_A": 0.63}, {"eV": 0.68, "filling": 1.0, "share_on_the_guest": 0.02, "share_within_3.2_A": 0.61}, {"eV": 0.72, "filling": 1.0, "share_on_the_guest": 0.02, "share_within_3.2_A": 0.6}], "copies_from_their_mean_eV": [0.0, 0.0, 0.0, 0.0, 0.0, 0.0]}, "HSE06": {"levels": [{"eV": 0.39, "filling": 1.0, "share_on_the_guest": 0.01, "share_within_3.2_A": 0.46}, {"eV": 0.55, "filling": 1.0, "share_on_the_guest": 0.02, "share_within_3.2_A": 0.6}, {"eV": 0.61, "filling": 1.0, "share_on_the_guest": 0.02, "share_within_3.2_A": 0.58}, {"eV": 0.65, "filling": 1.0, "share_on_the_guest": 0.02, "share_within_3.2_A": 0.57}]}}], "at_the_boundary": [{"form": "in place of Al, 1.0 Å from the plane (the roomiest site)", "such_places_per_nm2": 16.38, "r²SCAN": {"site_without_the_guest": {"neighbours": "6 O at a mean 1.95 Å", "Voronoi_volume_A3": 7.5}, "guest_to_neighbours_A": {"O": [2.11, 2.16, 2.2, 2.21, 2.21, 2.35], "Al": [2.77, 2.9, 2.99, 3.0, 3.01, 3.04, 3.27, 3.28, 3.38, 3.44]}, "guest_Voronoi_volume_A3": 10.2, "largest_move_of_the_host_A": 0.4, "guest_Bader_charge_e": 1.52, "levels": [{"eV": 0.5, "filling": 1.0, "share_on_the_guest": 0.01, "share_within_3.2_A": 0.46}, {"eV": 0.6, "filling": 1.0, "share_on_the_guest": 0.01, "share_within_3.2_A": 0.57}, {"eV": 0.69, "filling": 1.0, "share_on_the_guest": 0.01, "share_within_3.2_A": 0.54}, {"eV": 0.78, "filling": 1.0, "share_on_the_guest": 0.02, "share_within_3.2_A": 0.61}], "segregation_energy_eV": -1.17}, "HSE06": {"levels": [{"eV": 0.44, "filling": 1.0, "share_on_the_guest": 0.01, "share_within_3.2_A": 0.43}, {"eV": 0.54, "filling": 1.0, "share_on_the_guest": 0.01, "share_within_3.2_A": 0.53}, {"eV": 0.64, "filling": 1.0, "share_on_the_guest": 0.01, "share_within_3.2_A": 0.51}, {"eV": 0.71, "filling": 1.0, "share_on_the_guest": 0.02, "share_within_3.2_A": 0.58}]}}, {"form": "in place of Al, 2.5 Å from the plane (the tightest site)", "such_places_per_nm2": 16.38, "r²SCAN": {"site_without_the_guest": {"neighbours": "6 O at a mean 1.91 Å", "Voronoi_volume_A3": 7.1}, "guest_to_neighbours_A": {"O": [2.06, 2.07, 2.07, 2.28, 2.29, 2.29]}, "guest_Voronoi_volume_A3": 10.4, "largest_move_of_the_host_A": 0.35, "guest_Bader_charge_e": 1.51, "levels": [{"eV": 0.49, "filling": 1.0, "share_on_the_guest": 0.01, "share_within_3.2_A": 0.39}, {"eV": 0.67, "filling": 1.0, "share_on_the_guest": 0.02, "share_within_3.2_A": 0.62}, {"eV": 0.72, "filling": 1.0, "share_on_the_guest": 0.03, "share_within_3.2_A": 0.62}, {"eV": 0.81, "filling": 1.0, "share_on_the_guest": 0.02, "share_within_3.2_A": 0.54}], "segregation_energy_eV": 0.27}}], "lowest_form": {"segregation_energy_eV": {"r²SCAN": -1.17, "HSE06": -1.14, "DD-PBE0": -1.18, "PBEsol": -1.04}, "agreement": "The methods agree on the sign. In r²SCAN, HSE06, DD-PBE0 and PBEsol the boundary binds the guest. They span 0.14 eV, or 12% of the largest."}, "structure": {"about": "The lowest form at the boundary, relaxed in r²SCAN, in Å, from the guest outwards. The boundary is normal to z.", "cell": [[9.519, 5.13, 0.0], [0.0, 10.26, 0.0], [0.0, 0.0, 34.782]], "atoms": "Ca 0.00 0.00 0.00; O 0.77 -1.05 1.66; O -1.97 -0.86 0.13; O 0.99 -1.66 -1.06; O 1.48 1.12 -1.20; O -0.80 2.06 0.08; O -0.87 0.44 -2.14; O 1.57 1.70 1.36; O -0.97 0.90 2.42; Al -0.08 2.15 -1.74; Al 2.30 -0.42 -1.72; Al 2.37 -0.22 1.80; Al -2.43 -0.42 -1.70; Al -0.10 2.47 1.72; Al -2.47 -0.21 1.77; O 3.00 -0.75 0.11; Al -0.05 -2.75 1.77; Al -0.04 -0.53 3.24; O -1.50 -1.63 2.55; Al 2.30 2.45 -0.30; O -0.74 -3.32 0.10; Al -0.06 -2.98 -1.71; O -1.71 -2.20 -2.06; Al -2.50 2.49 -0.26; Al 2.30 -2.71 -0.28; Al -2.47 -2.66 -0.24; O -3.40 1.01 -1.02; Al -0.08 0.28 -3.77; O 1.58 -0.52 -3.44; O 0.89 3.59 -1.05; O -3.15 1.77 1.41; O 1.59 0.31 3.59; O -1.73 2.97 -2.08; O 1.65 -3.44 1.42; O 0.64 2.08 -3.47; O 3.10 -2.21 -2.08; O -3.94 -1.57 -1.06; O 4.00 1.80 0.09; O 0.67 -2.35 3.66; Al 2.29 2.06 3.20; O 3.29 -1.65 2.54; O 3.97 0.35 -2.06; O 1.38 -4.17 -1.02; O -4.19 -0.81 1.43; Al -2.45 2.08 3.17; O -1.51 3.52 2.51; O 0.62 4.32 1.40; O 0.65 2.86 3.54; O 3.75 0.94 2.52; O 0.67 -3.08 -3.44; O -3.18 -0.51 -3.43; Al 4.70 -0.11 -0.26; O -0.99 -1.18 -4.50; O 3.08 2.96 -2.09; O -3.17 0.30 3.54; O -3.15 -3.36 1.42; Al 2.32 -2.30 -3.76; O -1.54 1.40 -4.53; O -1.01 -4.19 2.52; Al 2.31 -3.07 3.22; Al -0.05 5.01 -0.27; O -0.79 -0.57 4.93; Al -2.44 -2.29 -3.76; Al -2.45 -3.04 3.21; O -0.80 -4.75 -2.07; Al 2.31 2.83 -3.77; O 3.00 4.35 0.09; Al -2.44 2.83 -3.77; O 3.22 3.49 2.51; Al 4.69 2.13 -1.73; O -3.40 -4.12 -1.02; Al 2.32 4.69 -1.73; Al 4.66 2.42 1.74; O -1.71 1.99 4.89; Al -0.06 4.65 3.21; O 0.66 0.70 -5.57; Al 2.30 -0.07 -5.19; O 3.23 1.38 -4.49; O -4.09 2.05 -3.44; Al 4.72 -0.48 3.21; Al -2.45 -0.06 -5.19; Al 2.33 4.98 1.73; Al 2.32 0.21 5.27; Al -0.07 2.51 -5.20; Al -2.44 0.21 5.25; Al -0.07 -2.38 5.30; Al -0.06 -2.63 -5.19; O -4.10 -2.26 3.56; Al -0.06 2.77 5.25; O 1.59 4.63 -3.44; O 3.77 -1.18 -4.50; Al 4.69 0.26 -3.77; O -1.53 -3.74 -4.49; Al -2.43 -5.26 1.73; O -1.78 -5.81 0.08; O 1.58 -1.87 -5.57; O -0.99 3.96 -4.50; O -1.73 -3.13 4.93; O 3.04 2.00 4.92; O -4.07 2.87 3.56; Al -0.07 -4.86 -3.77; O -4.09 -3.08 -3.44; O 0.86 1.33 5.99; O 1.40 -1.23 6.00; Al -2.44 -5.53 -1.72; O 3.97 -0.57 4.92; O 3.05 -3.14 4.93; O 1.58 3.27 -5.57; O 1.59 5.41 3.57; O -3.18 -1.86 -5.56; Al -0.06 -0.12 6.68; O -0.79 4.56 4.92; O -3.18 -4.82 3.56; Al 4.71 4.99 -0.27; O -4.10 0.70 -5.56; O -3.36 -1.23 5.98; O 3.77 3.95 -4.50; O 3.96 5.50 -2.06; O -1.72 -0.16 -6.91; O 0.66 -4.42 -5.57; O 0.86 -3.82 6.01; O -3.18 3.28 -5.56; O -3.90 1.33 5.97; O 1.39 3.89 5.98; Al -0.07 0.61 -7.25; O -1.71 0.65 7.04; O -3.18 -5.63 -3.43; Al 4.68 4.64 3.21; O -0.80 -1.92 7.06; O -4.14 -5.92 1.41; O -0.79 2.42 -6.92; Al 4.70 2.50 -5.19; Al 4.70 -2.36 5.25; O -0.79 -2.72 -6.91; Al 2.32 2.45 6.68; Al -2.44 2.44 6.67; O 3.04 -0.15 -6.91; Al 4.69 2.77 5.26; Al 2.33 -2.69 6.68; O 3.76 6.07 2.53; Al -2.44 -4.92 5.26; Al -2.45 -2.69 6.68; Al 2.31 5.06 -5.19; O 3.05 0.65 7.05; Al -2.45 -5.19 -5.19; O -0.79 3.21 7.05; O 3.97 4.56 4.92; O -3.89 -6.69 -1.01; Al 2.31 5.33 5.27; Al 2.31 -1.95 -7.25; Al -2.45 -1.95 -7.25; O 4.00 6.92 0.10; O 0.85 -0.83 -7.98; Al 4.69 5.39 -3.77; O -3.91 -3.80 5.98; Al 4.70 -0.12 6.68; O -4.10 -4.43 -5.57; Al 2.31 3.18 -7.25; O 1.39 1.74 -7.98; Al -2.45 3.18 -7.25; O 3.97 -1.91 7.05; O 3.96 2.41 -6.91; Al -0.07 5.00 6.68; O 3.96 -2.72 -6.91; O 0.66 -0.20 8.40; O -1.72 -4.48 7.05; Al -0.07 -4.52 -7.25; O 3.24 6.51 -4.49; Al 4.69 0.61 -7.25; O 3.97 3.22 7.05; O 1.39 -3.39 -7.98; Al 4.70 7.26 -1.72; O -3.37 1.74 -7.98; O 1.59 2.36 8.39; O -1.72 -5.28 -6.91; O -3.91 -0.83 -7.98; Al -0.07 -2.28 -8.67; Al -0.06 -2.00 8.74; Al 2.31 0.28 -8.67; O 1.59 -2.77 8.40; Al -2.45 0.28 -8.67; Al 4.67 7.53 1.75; O 3.04 4.98 -6.91; Al 2.32 0.57 8.74; Al -2.44 0.57 8.74; O 0.85 4.30 -7.98; Al -0.07 2.85 -8.67; O -0.80 1.05 -9.04; O -3.17 2.36 8.39; Al -0.06 3.13 8.74; O -3.37 -3.39 -7.98; O -1.72 -1.51 -9.04; O -4.09 -0.20 8.39; O -3.36 -6.37 5.98; O -3.17 -2.76 8.39; Al 4.70 5.01 6.68; O 3.05 5.78 7.05; O -1.52 -0.87 9.46; O 3.04 -1.51 -9.04; O -0.99 1.69 9.46; O 0.66 4.92 8.40; O -1.72 3.62 -9.04; O 3.96 1.05 -9.04; O -0.80 -4.08 -9.04; O 3.24 -0.87 9.46; O -0.98 -3.44 9.46; Al 4.69 -2.28 -8.67; Al 4.70 -2.00 8.74; Al -2.44 -4.56 8.74; Al -0.06 0.24 10.16; O 3.04 3.62 -9.04; Al -2.45 -4.84 -8.67; Al 4.69 2.85 -8.67; O 3.77 1.69 9.46; Al 4.69 7.62 -5.19; Al 4.69 5.74 -7.25; Al 4.69 3.13 8.74; Al 2.31 5.42 -8.67; O -1.52 4.25 9.46; O 1.59 0.20 -10.38; O 0.67 -1.55 10.52; O 0.66 -2.37 -10.38; Al 2.32 -2.32 10.16; Al 2.32 5.70 8.74; O 1.59 1.01 10.52; O -3.91 -5.96 -7.98; Al -2.44 -2.32 10.16; O -4.09 -5.33 8.39; O 0.66 2.76 -10.38; Al -0.07 0.96 -10.73; Al 2.32 2.81 10.16; Al -2.44 2.81 10.16; O -3.17 0.20 -10.38; O 3.24 4.26 9.46; O -3.17 1.01 10.52; Al 2.31 -1.60 -10.73; Al -2.45 -1.60 -10.73; O 0.67 3.58 10.52; Al 4.70 0.24 10.16; Al -0.06 -4.89 10.16; O -4.09 -1.55 10.52; O -4.10 -2.37 -10.38; O 1.59 -4.12 10.52; O -4.10 2.76 -10.38; O -0.99 -0.48 -11.45; Al -0.07 -4.17 -10.73; Al 2.31 3.53 -10.73; Al -2.45 3.53 -10.73; O 3.96 6.18 -9.04; O -3.17 -4.12 10.52; O -1.53 2.08 -11.45; Al 4.69 0.96 -10.73; O 1.59 5.33 -10.38; O -0.79 0.17 11.87; O -3.17 -4.93 -10.38; O -1.53 -3.05 -11.45; O 3.77 -0.48 -11.45; O 3.23 2.08 -11.45; O -1.72 -2.40 11.87; O 3.78 6.82 9.46; O 3.23 -3.05 -11.45; O -1.72 2.73 11.87; Al -0.07 -1.93 -12.15; Al -0.07 -1.63 12.22; Al 2.31 0.63 -12.15; Al -2.45 0.63 -12.15; Al 4.70 5.37 10.16; Al 2.32 0.93 12.22; O 3.04 -2.40 11.87; Al -2.44 0.93 12.22; O 3.97 0.16 11.87; O 3.04 2.73 11.87; Al -0.07 3.20 -12.15; O 0.66 1.40 -12.51; O 1.58 -1.16 -12.51; Al -0.07 3.50 12.22; O -0.99 -5.61 -11.45; O -0.79 -4.97 11.87; O 3.77 4.65 -11.45; O -3.18 -1.16 -12.51; O 1.40 -0.51 12.94; O 0.66 -3.73 -12.51; O -4.09 -6.68 10.52; O 0.86 2.05 12.94; Al -2.44 -4.20 12.22; Al 4.69 -1.93 -12.15; Al -2.45 -4.50 -12.15; Al 4.69 -1.63 12.22; Al 4.69 6.09 -10.73; O 1.58 3.97 -12.51; O -4.10 1.40 -12.51; O 0.86 -3.08 12.94; O -3.36 -0.51 12.94; Al 4.69 3.20 -12.15; Al 4.69 3.50 12.22; O 3.97 5.29 11.87; Al 2.31 5.76 -12.15; Al -0.07 0.61 13.64; O -3.90 2.05 12.94; O -4.10 -3.73 -12.51; O 1.40 4.62 12.94; Al 2.32 6.06 12.22; O -3.90 -3.07 12.94; Al 2.32 -1.96 13.64; O -1.72 0.54 -13.87; Al -2.44 -1.96 13.64; O -0.80 -2.03 -13.87; O -0.79 -1.18 13.99; O -1.72 1.38 13.99; Al 2.32 3.17 13.64; O 3.04 0.54 -13.87; Al -2.44 3.17 13.64; O -0.80 3.10 -13.87; Al -0.07 1.32 -14.20; O -3.18 -6.29 -12.51; Al -0.07 -4.52 13.64; O 3.04 1.38 13.99; Al 4.69 0.61 13.64; Al 2.32 -1.25 -14.20; Al -2.44 -1.25 -14.20; O -3.36 -5.64 12.94; O -0.79 3.95 13.99; O 3.96 -2.03 -13.87; O -1.72 -3.75 13.99; O 3.97 -1.18 13.99; Al -0.07 -3.81 -14.20; O -1.72 -4.59 -13.87; O 3.96 3.10 -13.87; Al 2.32 3.88 -14.20; O 0.87 -0.11 -14.90; Al 4.69 1.32 -14.20; O 3.97 3.95 13.99; O 1.37 2.46 -14.90; O 1.37 -2.67 -14.90; O 3.04 5.66 -13.87; O 0.66 0.52 15.35; O -3.88 -0.11 -14.90; O -3.39 2.46 -14.90; O -3.39 -2.67 -14.90; Al 4.69 5.74 13.64; O 1.59 -2.05 15.35; Al -0.05 -1.57 -15.65; O 3.04 6.51 13.99; O 1.59 3.08 15.35; Al -0.06 -1.26 15.69; O 0.87 5.02 -14.90; Al -2.44 -6.38 -14.20; O -3.17 -2.05 15.35; Al 2.30 1.00 -15.65; Al -2.46 1.00 -15.65; O -4.09 0.52 15.35; Al 2.31 1.30 15.69; Al -2.45 1.30 15.69; O -3.17 3.08 15.35; O 0.66 -4.61 15.35; Al -0.05 3.56 -15.65; O -0.76 1.64 -16.00; O -1.76 -0.93 -16.00; Al -0.06 3.87 15.69; O -3.88 -5.24 -14.90; Al 4.69 6.45 -14.20; O 3.00 -0.93 -16.00; Al 2.31 -3.83 15.69; Al -2.45 -3.83 15.69; Al -2.46 -4.13 -15.65; O -0.76 -3.49 -16.00; Al 4.71 -1.57 -15.65; Al 4.70 -1.26 15.69; O -1.50 -0.12 16.38; O -4.09 -4.61 15.35; O 4.00 1.64 -16.00; O -1.01 2.44 16.38; O -1.01 -2.69 16.38; O 3.26 -0.12 16.38; Al 4.71 3.56 -15.65; O 3.00 4.20 -16.00; Al 4.70 3.87 15.69; Al 2.30 6.13 -15.65; O 3.75 2.44 16.38; O 3.75 -2.69 16.38; Al -0.08 0.99 17.14; O -1.76 -6.06 -16.00; O -1.50 -5.25 16.38; O 0.62 -0.93 -17.30; Al 2.33 -1.58 17.14; Al -2.43 -1.58 17.14; O 3.26 5.01 16.38; O 1.62 1.63 -17.30; Al -0.08 -4.14 17.14; Al 2.33 3.55 17.14; O -3.13 1.63 -17.30; Al -2.43 3.55 17.14; O 1.62 -3.50 -17.30; Al 4.67 0.99 17.14; O -4.14 -0.93 -17.30; O 0.62 4.20 -17.30; O 4.00 6.77 -16.00; O -3.13 -3.50 -17.30; Al 4.67 6.12 17.14; O -4.14 -6.06 -17.30"}, "run_times": ["relaxations with the learned potential PET-MAD, which propose the guest's sites, 2 runs (270 to 400 atoms): 93 to 329 s each on 16 vCPUs (AMD EPYC).", "r²SCAN relaxation, 6 runs (270 atoms): 73 to 160 s each on 8 vCPUs (AMD EPYC).", "drawing starts for a learned potential, 2 runs (270 to 400 atoms): 2 to 5 s each on 4 vCPUs (AMD EPYC).", "relaxations with a learned potential, and not DFT, 2 runs (270 to 400 atoms): 4 to 5 s each on one shared H100.", "r²SCAN single point, with a search for lower electronic states, in the DFT code, 2 runs (270 atoms): 222 to 370 s each on 8 vCPUs (AMD EPYC).", "r²SCAN relaxation (400 atoms): 102 s on 16 vCPUs (AMD EPYC).", "r²SCAN relaxation, 4 runs (400 atoms): 13 to 16 s each on one H100.", "r²SCAN relaxation, 10 runs (400 atoms): 10 to 21 s each on one H200.", "r²SCAN single point, with a search for lower electronic states, in the DFT code, 5 runs (400 atoms): 19 to 26 s each on one H200.", "r²SCAN single point, with a search for lower electronic states, in the DFT code, 4 runs (400 atoms): 21 to 24 s each on one H100.", "r²SCAN band edges of the perfect crystal (10 atoms): 4 s on 16 vCPUs (AMD EPYC).", "HSE06 stresses of the perfect crystal, for its lattice, in the DFT code (10 atoms): 20 s on 16 vCPUs (AMD EPYC).", "HSE06 single point, with a search for lower electronic states, in the DFT code, 3 runs (400 atoms): 47 to 59 s each on one H200.", "HSE06 band edges of the perfect crystal (10 atoms): 11 s on 16 vCPUs (AMD EPYC).", "r²SCAN electronic permittivity of the perfect crystal (10 atoms): 19 s on 16 vCPUs (AMD EPYC).", "DD-PBE0 stresses of the perfect crystal, for its lattice, in the DFT code (10 atoms): 20 s on 16 vCPUs (AMD EPYC).", "DD-PBE0 single point, with a search for lower electronic states, in the DFT code, 2 runs (400 atoms): 83 to 87 s each on one H200.", "DD-PBE0 single point, with a search for lower electronic states, in the DFT code (400 atoms): 89 s on one H100.", "DD-PBE0 band edges of the perfect crystal (10 atoms): 11 s on 16 vCPUs (AMD EPYC).", "PBEsol stresses of the perfect crystal, for its lattice, in the DFT code (10 atoms): 5 s on 16 vCPUs (AMD EPYC).", "PBEsol single point, with a search for lower electronic states, in the DFT code, 3 runs (400 atoms): 16 to 17 s each on one H200.", "PBEsol band edges of the perfect crystal (10 atoms): 4 s on 16 vCPUs (AMD EPYC)."]}